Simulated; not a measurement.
{"material": "amorphous Si₁₇As₁₁Te₇₂", "family": "chalcogenide glasses", "design": {"Ge": 0, "As": 11, "Sb": 0, "Si": 17, "Ga": 0, "chalcogens": {"Te": 100}}, "nominal_atomic_percent": {"Si": 17, "As": 11, "Te": 72.0}, "method": "One small cell of this glass, which a learned potential quenched from the melt. r²SCAN-D3 in the DFT code relaxed the atoms without spin, in a cell whose volume the potential had set, and HSE06 was run on the result. A gap lies between a cell's highest filled and lowest empty levels at Γ. The gap without tail states leaves about four orbitals per hundred atoms out of each band. The formation energy is from the elements' crystals, with no correction. The quench is many orders of magnitude faster than any real melt's, and the glass has no hydrogen or pores, so a deposited film may be denser or lighter. This composition may crystallise or unmix when it is really melted. In tests r²SCAN-D3 lowered the potential's resting cells by 20 to 75 meV/atom, so the potential's structures are approximate.", "check_against_measurements": "None of these values has been checked against measurements.", "atoms_in_the_cell": {"As": 8, "Si": 14, "Te": 57}, "shows_crystalline_order": false, "formation_energy_ev_per_atom": 0.047, "r2scan_gap_ev": 0.533, "r2scan_gap_without_tail_states_ev": 1.18, "hse06_gap_ev": 0.907, "hse06_gap_without_tail_states_ev": 1.582, "relaxation": {"converged": true, "steps": 20, "energy_change_ev": -2.321, "largest_force_left_ev_per_angstrom": 0.05}, "structure_from_the_learned_potential": {"cubic_cell_side_angstrom": 14.107, "positions_angstrom": {"As": [[3.546, 2.871, 2.617], [13.587, 3.749, 1.817], [12.683, 13.92, 12.841], [11.333, 2.362, 5.225], [13.107, 13.395, 10.432], [13.44, 6.267, 1.833], [2.253, 11.869, 5.189], [3.083, 7.324, 1.565]], "Si": [[4.901, 10.013, 3.39], [7.842, 12.071, 8.721], [1.228, 4.26, 8.382], [12.515, 10.215, 12.649], [8.581, 4.042, 2.214], [7.0, 3.517, 3.885], [3.745, 6.388, 10.033], [1.079, 12.419, 11.107], [7.251, 8.08, 9.014], [1.429, 3.757, 3.233], [7.878, 0.366, 5.796], [0.336, 4.27, 6.234], [0.671, 0.883, 13.402], [9.278, 2.152, 6.436]], "Te": [[1.561, 0.08, 1.544], [11.02, 10.729, 0.533], [4.981, 4.917, 3.456], [8.001, 7.56, 11.361], [13.081, 10.005, 2.256], [0.977, 7.06, 14.054], [12.453, 7.767, 12.066], [7.031, 9.75, 2.021], [0.757, 11.02, 13.203], [8.979, 12.394, 4.927], [9.86, 6.049, 3.001], [11.723, 11.167, 10.421], [5.001, 8.223, 5.175], [1.442, 6.703, 9.004], [4.9, 13.227, 1.144], [9.213, 0.807, 13.843], [6.062, 10.279, 8.697], [4.639, 11.627, 12.992], [10.047, 1.9, 8.84], [13.045, 12.862, 4.719], [8.45, 12.621, 11.12], [11.179, 6.39, 0.47], [5.545, 6.345, 8.257], [4.875, 12.027, 4.894], [3.485, 3.141, 8.305], [3.574, 3.443, 0.062], [5.838, 13.551, 11.393], [11.735, 8.87, 4.418], [13.251, 9.76, 6.576], [10.034, 1.971, 2.17], [7.822, 8.431, 5.127], [2.253, 11.056, 9.359], [7.859, 4.212, 6.15], [2.863, 9.926, 1.923], [3.77, 8.405, 11.582], [9.968, 11.642, 7.424], [8.136, 3.428, 10.166], [2.4, 0.423, 11.615], [13.785, 2.975, 9.747], [11.312, 2.012, 12.414], [7.588, 12.404, 1.431], [1.049, 2.121, 5.153], [9.181, 7.674, 7.429], [9.778, 5.613, 10.512], [6.196, 2.315, 14.06], [11.98, 4.679, 6.343], [3.929, 4.023, 10.928], [6.502, 14.07, 7.865], [6.304, 1.103, 3.969], [12.967, 0.175, 2.339], [4.954, 7.26, 13.787], [0.39, 3.439, 13.436], [1.443, 5.891, 4.637], [1.791, 9.331, 5.784], [12.401, 0.533, 6.821], [7.694, 4.635, 14.053], [2.096, 13.125, 7.552]]}}, "structure_relaxed_by_dft": {"cubic_cell_side_angstrom": 14.107, "positions_angstrom": {"As": [[3.795, 2.917, 2.356], [13.784, 3.864, 1.485], [12.637, 13.953, 12.977], [11.188, 2.113, 5.412], [12.758, 13.462, 10.519], [13.671, 6.365, 1.506], [2.025, 12.107, 4.978], [3.246, 6.941, 1.301]], "Si": [[5.092, 9.79, 3.528], [7.611, 12.19, 8.985], [1.127, 4.687, 8.049], [12.539, 10.073, 12.603], [8.993, 3.622, 2.507], [7.15, 3.485, 4.022], [3.798, 6.535, 9.942], [0.784, 12.525, 10.915], [7.351, 8.224, 9.057], [1.661, 3.828, 2.879], [7.655, 0.393, 6.069], [0.475, 4.444, 5.834], [0.604, 1.058, 13.225], [9.203, 2.062, 6.742]], "Te": [[1.506, 0.377, 1.384], [11.137, 10.658, 0.543], [5.219, 4.952, 3.263], [8.179, 7.839, 11.429], [13.11, 10.063, 2.364], [1.244, 7.142, 13.689], [12.506, 7.622, 11.911], [7.131, 9.891, 1.988], [0.805, 10.934, 12.909], [8.408, 12.23, 5.248], [10.717, 5.273, 3.258], [11.532, 11.125, 10.538], [5.607, 7.876, 5.08], [1.577, 7.059, 8.792], [4.567, 13.186, 1.548], [9.28, 0.306, 14.085], [6.039, 10.275, 8.54], [4.44, 11.582, 13.484], [9.769, 1.911, 9.238], [12.781, 12.819, 4.543], [8.066, 12.409, 11.478], [11.428, 6.488, 0.129], [5.764, 6.378, 8.379], [4.697, 11.729, 5.145], [3.234, 3.324, 8.15], [3.949, 3.231, 13.89], [5.471, 13.365, 11.654], [11.852, 8.55, 4.377], [13.042, 9.774, 6.559], [9.769, 1.154, 2.637], [8.342, 8.569, 5.108], [1.778, 11.127, 9.084], [7.943, 4.208, 6.327], [3.054, 9.484, 2.033], [4.07, 8.379, 11.666], [9.763, 12.099, 7.713], [7.925, 3.737, 10.071], [2.16, 0.508, 11.311], [13.032, 3.825, 8.979], [11.169, 2.007, 13.001], [7.286, 12.608, 2.189], [1.175, 2.253, 4.833], [9.311, 7.611, 7.576], [9.809, 5.813, 10.548], [6.535, 2.205, 13.892], [11.965, 4.534, 6.363], [3.641, 4.141, 10.78], [6.217, 0.033, 8.138], [5.974, 1.273, 4.389], [12.831, 0.356, 2.347], [5.261, 6.999, 13.702], [0.512, 3.583, 13.119], [1.56, 6.035, 4.261], [1.564, 9.622, 5.732], [12.747, 0.516, 6.765], [8.369, 4.254, 0.146], [1.946, 13.296, 7.349]]}}, "run_times": ["a learned potential's quench at 0.5 K/ps in LAMMPS, 4 melts to a run, 4 runs (400 atoms): 6,670 to 6,887 s each on 4 vCPUs (AMD EPYC).", "a learned potential's quench of 6 small cells in LAMMPS (79 atoms): 277 s on 4 vCPUs (AMD EPYC).", "r²SCAN-D3 relaxation, 6 runs (77 to 81 atoms): 116 to 287 s each on 16 vCPUs (AMD EPYC).", "r²SCAN-D3 single point, 6 runs (77 to 81 atoms): 11 to 19 s each on 16 vCPUs (AMD EPYC).", "HSE06 single point, 6 runs (77 to 81 atoms): 26 to 45 s each on 16 vCPUs (AMD EPYC, Intel Xeon)."]}